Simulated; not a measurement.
{"formula": "BaPtP2O7", "space_group": "Pnma", "property": "Bader charges", "method": {"name": "r²SCAN, with Bader's analysis of the density", "program": "our DFT code", "known_error": "In our tests on over 100 crystals, our DFT code's and VASP's mean charges of an element differed by 0.01 e in the median, and by about 0.3 e at most, in perchlorates, where our DFT code's match a calculation with all the electrons."}, "notes": ["Sites are numbered by element in the order of the structure's list, and are given only where an element's atoms differ by 0.05 e or more.", "A Bader charge is not an oxidation state: in a salt it's usually smaller, and in an alloy it also counts how the atoms share the space.", "Our own script averages the atoms' charges, and gives any maximum of the density on a bond between two like atoms of a non-metal or metalloid to those atoms.", "The values leave out spin–orbit coupling.", "The remaining notes are on the crystal's structure and ground state.", "In our tests on compounds of Rh, Ir, Pd, Pt or Au with oxygen or a halogen, the gap in r²SCAN was typically 30 to 50% narrower than HSE06's, which may itself be too wide."], "values": {"mean_charges_e": {"Ba": 1.74, "Pt": 0.93, "P": 3.86, "O": -1.49}, "charges_of_unlike_sites_e": {"O1": -1.6, "O2": -1.56, "O3": -1.56, "O4": -1.42, "O5": -1.42}, "mean_basin_volumes_Å3": {"Ba": 25.6, "Pt": 18.5, "P": 2.8, "O": 15.9}}, "structure": {"cell": {"a": 13.888, "b": 6.203, "c": 7.532}, "sites": [["Ba", "4c", 0.2386, 0.25, 0.2508], ["Pt", "4a", 0, 0, 0], ["P", "4c", 0.1205, 0.25, 0.7259], ["P", "4c", 0.4149, 0.25, 0.8164], ["O", "4c", 0.0239, 0.25, 0.6077], ["O", "4c", 0.2051, 0.25, 0.6046], ["O", "4c", 0.3451, 0.25, 0.9652], ["O", "8d", 0.0931, 0.5424, 0.2043], ["O", "8d", 0.1177, 0.0445, 0.8423]], "relaxed_in": "r²SCAN", "starting_structure": "a guess, made by putting other elements into another crystal's structure, and relaxing or resizing it with learned potentials"}, "ground_state": {"method": "r²SCAN", "program": "our DFT code", "energy_above_hull_meV_per_atom": 0, "magnetic_order": "none"}, "run_times": {"this_property": ["Our DFT code, r²SCAN single point with Bader charges (44 atoms, 64 k-points): 46 s on 16 vCPUs (AMD EPYC)."]}}